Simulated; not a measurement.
{"material": "Cm InGa₃N₄(010) [wurtzite (11-20)] on I-42d MgGeAs₂(100)", "family": "junctions of semiconductors and insulators", "design": {"substrate": "MgGeAs2", "film": "InGa3N4", "fit": 1}, "method": "One abrupt interface between two stoichiometric slabs in vacuum, at 0 K, with the film strained to the substrate. Indices are on the axes of each space group's standard setting. Each crystal was relaxed beforehand in r²SCAN+rVV10 in VASP. The learned potential PET-MAD ranked its faces and endings, and with D3 chose the arrangement, and but for magnetic metals and some other magnets set the film's thinning and inner displacements and each slab's far face, which DFT holds as they are. r²SCAN+rVV10 in our DFT code (PAW, 480 eV, dipole correction) relaxed up to 6 Å on each side of the interface, and the same atoms of each slab alone, for up to three pairs of endings. The values are those of the pair with the highest work of separation less the cost of its two cuts, which is the potential's less what the bare slabs gain in DFT. Band edges are those of the unstrained bulk crystals in HSE06, plus any spin–orbit shift from r²SCAN in VASP, lined up by the atoms' potentials in each slab's middle, and followed to the interface along any field there.", "check_against_measurements": {"summary": "The valence offsets were compared with published measurements on 103 pairs, whatever face was measured, and the conduction offsets on 40, many of them derived from measured gaps. They were 0.91 and 0.93 eV off (root mean square). Half of the valence offsets were within 0.38 eV, but 19 missed by over 1 eV, and the worst by 3.9 eV. Sorted afterwards, those with a face that is said to be made neutral by a partly filled plane, or with a warning of a field, did no better than predicting no change, and those with a gap of over 6 eV were about 1.2 eV off. The work and the dipole are unchecked. About a fifth of the library was added after this comparison: most of its magnets, ordered alloys and semimetals, every crystal of over 24 atoms, and those with Pr, Nd or a noble gas.", "properties": {"valence offset": {"bar": "missed, with a mean error in a change of 0.92 eV, against a bar of 0.35 and 1.76 for predicting no change", "least_change_taken_as_resolved": "0.95 eV"}, "conduction offset": {"bar": "missed, with a mean error in a change of 0.70 eV, against a bar of 0.35 and 1.42 for predicting no change", "least_change_taken_as_resolved": "0.95 eV"}}}, "warnings": ["InGa₃N₄ is a small ordered cell, which stands for a crystal whose mixed atoms are usually disordered. Its gap and band edges may differ from a random one's by a few tenths of an eV.", "Nothing tests how far the two crystals would react in time, or whether this interface could be grown. Other faces, endings or oxygen contents can give very different values."], "caution": "Some of these results are doubtful; see the notes after them.", "substrate": {"formula": "MgGeAs2", "space_group": "I-42d", "lattice_lengths_A": [5.944, 5.944, 11.071], "face": "(100)", "cells_in_the_ending": 1, "outer_planes_before_relaxing": "MgGe, As₄ at 1.5 Å, Mg₂Ge₂ at 3.0 Å (the cut goes through a plane of Mg₂Ge₂, and leaves it partly filled, with MgGe)", "on_the_relaxed_bare_face": "each element's outermost atom lies at a depth of 0.0 Å for Ge, 1.2 Å for Mg and 1.4 Å for As", "hse06_gap_eV": 1.51, "r2scan_rvv10_gap_without_spin_orbit_coupling_eV": 1.25, "spin_orbit_coupling_included": true, "bare_ionisation_energy_eV": 4.68, "bare_electron_affinity_eV": 3.17}, "film": {"formula": "InGa3N4", "space_group": "Cm", "lattice_lengths_A": [12.058, 3.263, 5.677], "face": "(010)", "cells_in_the_ending": 1, "outer_planes_before_relaxing": "InGa₃N₄, InGa₃N₄ at 1.6 Å", "on_the_relaxed_bare_face": "each element's outermost atom lies at a depth of 0.0 Å for N, 0.1 Å for In and 0.4 Å for Ga", "note": "The lattice lengths are the unstrained crystal's, and the bare levels the strained film's.", "hse06_gap_eV": 2.19, "r2scan_rvv10_gap_without_spin_orbit_coupling_eV": 1.36, "spin_orbit_coupling_included": true, "bare_ionisation_energy_eV": 6.3, "bare_electron_affinity_eV": 4.12}, "fit": "1 cell of InGa₃N₄(010) on 1 of MgGeAs₂(100), with [001] along [010], in 65.8 Å² and 176 atoms; the film is strained by +4.8% and +3.7% in the plane and −2.3% along its normal", "values": {"valence_offset_eV": -1.0, "conduction_offset_eV": -0.33, "work_of_separation_J_per_m2": 1.47, "shortest_distance_across_A": 1.88, "interface_dipole_eV": 0.62, "alignment": "staggered (type II), with the lower conduction edge in InGa₃N₄ and the higher valence edge in MgGeAs₂"}, "standard_errors": {}, "definitions": {"valence_offset_eV": "The film's valence edge less the substrate's.", "conduction_offset_eV": "The film's conduction edge less the substrate's.", "work_of_separation_J_per_m2": "The energy to part the interface into two relaxed slabs, with the film still strained.", "shortest_distance_across_A": "The shortest distance between an atom of the substrate and one of the film.", "interface_dipole_eV": "How far joining raises the film's levels against the substrate's, from where a common vacuum level puts them."}, "search": ["the learned potential PET-MAD, with D3's dispersion, relaxed 64 placings of 2 pairs of endings, and has a work of separation of 1.48 J/m² for this one", "MgGeAs₂ ends, before relaxing and in one cell of its face, in MgGe, As₄ at 1.5 Å, Mg₂Ge₂ at 3.0 Å (the cut goes through a plane of Mg₂Ge₂, and leaves it partly filled, with MgGe)", "InGa₃N₄ ends, before relaxing and in one cell of its face, in InGa₃N₄, InGa₃N₄ at 1.6 Å", "InGa₃N₄'s indices are on its ordered cell's axes, and its (010) is the (11-20) face of its parent wurtzite"], "other_endings": ["in the same DFT with MgGeAs₂ ending in As₂, Mg₂Ge₂ at 1.5 Å, As₄ at 3.0 Å (the cut goes through a plane of As₄, and leaves it partly filled, with As₂), which ranks 0.11 J/m² behind: valence offset −1.53 eV, conduction offset −0.86 eV, dipole −0.48 eV and work of separation 1.29 J/m², with a bare ionisation energy of 5.25 eV for MgGeAs₂ and N–Ge nearest across (its joined cell's furthest atom, of Ge, moved 1.21 Å; less sure, for a rearranged joined cell and the start of a reaction or of mixing)"], "bonding": "shortest distance across 1.88 Å (N–Ge, the film's atom first); contacts within 1.17 times their covalent radii and 0.7 Å of both atoms' shortest: N–Ge 1.5 per nm² at 1.88 Å, N–Mg 1.5 per nm² at 2.05 Å, Ga–As 3.0 per nm² at 2.55–2.60 Å, In–As 1.5 per nm² at 2.58 Å", "structure": {"cell_A": [[5.944, 0.0, 0.0], [0.0, 11.071, 0.0], [0.0, 0.0, 60.48]], "symbols": "Mg Ge As As As As Mg Mg Ge Ge As As As As Mg Mg Ge Ge As As As As Mg Mg Ge Ge As As As As Mg Mg Ge Ge As As As As Mg Mg Ge Ge As As As As Mg Mg Ge Ge As As As As Mg Mg Ge Ge As As As As Mg Ge In Ga Ga Ga N N N N In Ga Ga Ga N N N N In Ga Ga Ga N N N N In Ga Ga Ga N N N N In Ga Ga Ga N N N N In Ga Ga Ga N N N N In Ga Ga Ga N N N N In Ga Ga Ga N N N N In Ga Ga Ga N N N N In Ga Ga Ga N N N N In Ga Ga Ga N N N N In Ga Ga Ga N N N N In Ga Ga Ga N N N N In Ga Ga Ga N N N N", "substrate_atoms": 64, "positions_from_the_learned_potential_A": [[0.3, 10.85, 9.23], [5.2, 6.56, 7.43], [5.16, 4.82, 9.03], [2.0, 1.57, 8.96], [0.97, 6.61, 9.2], [4.22, 9.34, 9.22], [3.05, 5.48, 10.53], [0.19, 2.73, 10.5], [2.98, 0.03, 10.54], [5.84, 8.23, 10.73], [1.45, 9.69, 11.92], [4.52, 6.86, 12.19], [4.36, 1.4, 12.06], [1.51, 4.16, 12.23], [5.94, 0.0, 13.59], [2.97, 8.3, 13.59], [5.94, 5.54, 13.59], [2.97, 2.77, 13.59], [4.46, 4.15, 14.93], [1.63, 1.38, 15.08], [1.34, 6.92, 15.08], [4.46, 9.69, 15.23], [2.97, 5.54, 16.57], [5.94, 2.77, 16.57], [2.97, 0.0, 16.57], [5.94, 8.3, 16.57], [1.49, 9.69, 17.9], [4.61, 6.92, 18.05], [4.31, 1.38, 18.05], [1.49, 4.15, 18.2], [5.94, 0.0, 19.54], [2.97, 8.3, 19.54], [5.94, 5.54, 19.54], [2.97, 2.77, 19.54], [4.46, 4.15, 20.88], [1.63, 1.38, 21.02], [1.34, 6.92, 21.02], [4.46, 9.69, 21.17], [2.97, 5.54, 22.51], [5.94, 2.77, 22.51], [2.97, 0.0, 22.51], [5.94, 8.3, 22.51], [1.49, 9.69, 23.85], [4.61, 6.92, 24.0], [4.31, 1.38, 24.0], [1.49, 4.15, 24.14], [5.94, 0.0, 25.48], [2.97, 8.3, 25.48], [5.94, 5.54, 25.48], [2.97, 2.77, 25.48], [4.53, 4.06, 26.87], [1.63, 1.4, 26.96], [1.31, 6.95, 26.93], [4.46, 9.68, 27.1], [2.87, 5.48, 28.29], [0.25, 2.8, 28.61], [2.92, 11.06, 28.42], [0.02, 8.32, 28.49], [1.21, 9.99, 29.89], [4.31, 7.01, 29.66], [4.51, 1.18, 29.95], [1.58, 4.37, 30.31], [3.53, 9.12, 30.85], [3.55, 3.19, 30.81], [1.9, 0.46, 52.9], [3.47, 8.72, 52.64], [2.03, 6.0, 52.66], [3.51, 3.2, 52.6], [1.78, 9.48, 52.86], [3.6, 6.92, 53.05], [1.89, 4.14, 52.74], [3.75, 1.4, 52.91], [4.79, 6.09, 51.5], [0.74, 3.35, 51.38], [4.74, 0.6, 51.43], [0.73, 8.83, 51.39], [4.78, 3.92, 51.33], [0.6, 1.37, 51.47], [4.74, 9.56, 51.39], [0.85, 6.82, 51.36], [1.74, 0.55, 49.79], [3.71, 8.87, 49.73], [1.8, 6.1, 49.74], [3.73, 3.27, 49.72], [1.75, 9.43, 49.76], [3.61, 6.88, 49.82], [1.79, 4.01, 49.73], [3.81, 1.25, 49.77], [4.73, 6.08, 48.18], [0.75, 3.35, 48.18], [4.76, 0.56, 48.18], [0.77, 8.8, 48.18], [4.74, 3.89, 48.18], [0.61, 1.36, 48.18], [4.76, 9.56, 48.18], [0.84, 6.79, 48.18], [1.76, 0.54, 46.59], [3.72, 8.88, 46.59], [1.78, 6.1, 46.59], [3.74, 3.26, 46.59], [1.77, 9.43, 46.59], [3.58, 6.9, 46.59], [1.79, 4.02, 46.59], [3.81, 1.25, 46.59], [4.73, 6.08, 44.99], [0.75, 3.35, 44.99], [4.76, 0.56, 44.99], [0.77, 8.8, 44.99], [4.74, 3.89, 44.99], [0.61, 1.36, 44.99], [4.76, 9.56, 44.99], [0.84, 6.79, 44.99], [1.76, 0.54, 43.4], [3.72, 8.88, 43.4], [1.78, 6.1, 43.4], [3.74, 3.26, 43.4], [1.77, 9.43, 43.4], [3.58, 6.9, 43.4], [1.79, 4.02, 43.4], [3.81, 1.25, 43.4], [4.73, 6.08, 41.81], [0.75, 3.35, 41.8], [4.76, 0.56, 41.81], [0.77, 8.8, 41.81], [4.74, 3.89, 41.81], [0.61, 1.36, 41.81], [4.76, 9.56, 41.81], [0.84, 6.79, 41.81], [1.76, 0.54, 40.21], [3.72, 8.88, 40.21], [1.78, 6.1, 40.21], [3.74, 3.26, 40.21], [1.77, 9.43, 40.21], [3.58, 6.9, 40.21], [1.79, 4.02, 40.21], [3.81, 1.25, 40.21], [4.73, 6.08, 38.62], [0.75, 3.35, 38.62], [4.76, 0.56, 38.62], [0.77, 8.8, 38.62], [4.74, 3.89, 38.62], [0.61, 1.36, 38.62], [4.76, 9.56, 38.62], [0.84, 6.79, 38.62], [1.76, 0.54, 37.03], [3.72, 8.88, 37.02], [1.78, 6.1, 37.03], [3.74, 3.26, 37.03], [1.77, 9.43, 37.03], [3.58, 6.9, 37.03], [1.79, 4.02, 37.02], [3.81, 1.25, 37.03], [4.72, 6.11, 35.37], [0.72, 3.33, 35.46], [4.77, 0.57, 35.45], [0.76, 8.79, 35.49], [4.71, 3.91, 35.42], [0.62, 1.35, 35.42], [4.76, 9.55, 35.46], [0.83, 6.79, 35.47], [1.78, 0.57, 33.75], [3.69, 8.86, 33.91], [1.74, 6.14, 33.81], [3.63, 3.28, 33.9], [1.78, 9.47, 33.88], [3.57, 6.87, 33.72], [1.72, 4.03, 33.86], [3.8, 1.28, 33.84], [4.76, 6.12, 32.04], [0.6, 3.26, 32.38], [4.92, 0.52, 32.42], [0.55, 8.75, 32.55], [4.58, 3.88, 32.21], [0.63, 1.4, 32.22], [4.76, 9.64, 32.42], [0.71, 6.92, 32.44]], "relaxed_positions_A": [[0.3, 10.85, 9.23], [5.2, 6.56, 7.43], [5.16, 4.82, 9.03], [2.0, 1.57, 8.96], [0.97, 6.61, 9.2], [4.22, 9.34, 9.22], [3.05, 5.48, 10.53], [0.19, 2.73, 10.5], [2.98, 0.03, 10.54], [5.84, 8.23, 10.73], [1.45, 9.69, 11.92], [4.52, 6.86, 12.19], [4.36, 1.4, 12.06], [1.51, 4.16, 12.23], [5.94, 0.0, 13.59], [2.97, 8.3, 13.59], [5.94, 5.54, 13.59], [2.97, 2.77, 13.59], [4.46, 4.15, 14.93], [1.63, 1.38, 15.08], [1.34, 6.92, 15.08], [4.46, 9.69, 15.23], [2.97, 5.54, 16.57], [5.94, 2.77, 16.57], [2.97, 0.0, 16.57], [5.94, 8.3, 16.57], [1.49, 9.69, 17.9], [4.61, 6.92, 18.05], [4.31, 1.38, 18.05], [1.49, 4.15, 18.2], [5.94, 0.0, 19.54], [2.97, 8.3, 19.54], [5.94, 5.54, 19.54], [2.97, 2.77, 19.54], [4.46, 4.15, 20.88], [1.63, 1.38, 21.02], [1.34, 6.92, 21.02], [4.46, 9.69, 21.17], [2.97, 5.54, 22.51], [5.94, 2.77, 22.51], [2.97, 0.0, 22.51], [5.94, 8.3, 22.51], [1.49, 9.69, 23.85], [4.61, 6.92, 24.0], [4.31, 1.38, 24.0], [1.49, 4.15, 24.14], [5.94, 0.0, 25.48], [2.97, 8.3, 25.48], [5.94, 5.54, 25.48], [2.97, 2.77, 25.48], [4.54, 4.06, 26.86], [1.63, 1.39, 26.95], [1.31, 6.95, 26.93], [4.47, 9.68, 27.11], [2.87, 5.47, 28.27], [0.27, 2.8, 28.61], [2.93, 11.06, 28.42], [0.03, 8.31, 28.5], [1.2, 10.01, 29.89], [4.28, 7.04, 29.65], [4.47, 1.2, 29.94], [1.57, 4.39, 30.32], [3.52, 9.13, 30.86], [3.53, 3.19, 30.84], [1.91, 0.46, 52.9], [3.48, 8.72, 52.64], [2.04, 6.0, 52.66], [3.52, 3.2, 52.6], [1.79, 9.48, 52.86], [3.61, 6.92, 53.04], [1.9, 4.14, 52.74], [3.76, 1.4, 52.91], [4.79, 6.09, 51.49], [0.75, 3.35, 51.37], [4.74, 0.6, 51.43], [0.74, 8.83, 51.39], [4.79, 3.92, 51.33], [0.61, 1.37, 51.47], [4.75, 9.56, 51.38], [0.86, 6.82, 51.36], [1.75, 0.55, 49.79], [3.71, 8.87, 49.73], [1.81, 6.1, 49.74], [3.74, 3.27, 49.72], [1.76, 9.43, 49.75], [3.62, 6.88, 49.81], [1.79, 4.01, 49.73], [3.82, 1.25, 49.77], [4.74, 6.08, 48.18], [0.76, 3.35, 48.18], [4.76, 0.56, 48.18], [0.78, 8.8, 48.18], [4.75, 3.89, 48.18], [0.62, 1.36, 48.18], [4.77, 9.56, 48.18], [0.84, 6.79, 48.18], [1.77, 0.54, 46.59], [3.73, 8.88, 46.58], [1.79, 6.1, 46.59], [3.75, 3.26, 46.59], [1.77, 9.43, 46.59], [3.59, 6.9, 46.59], [1.8, 4.02, 46.58], [3.82, 1.25, 46.59], [4.74, 6.08, 44.99], [0.76, 3.35, 44.99], [4.76, 0.56, 44.99], [0.78, 8.8, 44.99], [4.75, 3.89, 44.99], [0.62, 1.36, 44.99], [4.77, 9.56, 44.99], [0.84, 6.79, 44.99], [1.77, 0.54, 43.4], [3.73, 8.88, 43.4], [1.79, 6.1, 43.4], [3.75, 3.26, 43.4], [1.77, 9.43, 43.4], [3.59, 6.9, 43.4], [1.8, 4.02, 43.4], [3.82, 1.25, 43.4], [4.74, 6.08, 41.81], [0.76, 3.35, 41.8], [4.76, 0.56, 41.81], [0.78, 8.8, 41.81], [4.75, 3.89, 41.81], [0.62, 1.36, 41.81], [4.77, 9.56, 41.8], [0.84, 6.79, 41.81], [1.77, 0.54, 40.21], [3.73, 8.88, 40.21], [1.79, 6.1, 40.21], [3.75, 3.26, 40.21], [1.77, 9.43, 40.21], [3.59, 6.9, 40.21], [1.8, 4.02, 40.21], [3.82, 1.25, 40.21], [4.74, 6.08, 38.62], [0.76, 3.35, 38.62], [4.76, 0.56, 38.62], [0.78, 8.8, 38.62], [4.75, 3.89, 38.62], [0.62, 1.36, 38.62], [4.77, 9.56, 38.62], [0.84, 6.79, 38.62], [1.77, 0.54, 37.03], [3.73, 8.88, 37.02], [1.79, 6.1, 37.02], [3.75, 3.26, 37.02], [1.77, 9.43, 37.02], [3.59, 6.9, 37.02], [1.8, 4.02, 37.02], [3.82, 1.25, 37.02], [4.73, 6.12, 35.36], [0.73, 3.33, 35.46], [4.77, 0.58, 35.45], [0.77, 8.79, 35.47], [4.72, 3.92, 35.42], [0.63, 1.35, 35.42], [4.76, 9.55, 35.46], [0.84, 6.79, 35.48], [1.79, 0.56, 33.74], [3.69, 8.86, 33.9], [1.75, 6.15, 33.81], [3.64, 3.28, 33.91], [1.78, 9.47, 33.88], [3.57, 6.88, 33.71], [1.72, 4.04, 33.87], [3.81, 1.29, 33.85], [4.76, 6.12, 32.01], [0.6, 3.26, 32.4], [4.92, 0.52, 32.41], [0.56, 8.76, 32.52], [4.59, 3.89, 32.23], [0.63, 1.4, 32.22], [4.76, 9.65, 32.41], [0.69, 6.92, 32.46]], "largest_force_eV_per_A": 0.042}, "notes_on_the_results": {"known_limit": "Our DFT code often warns that a k-mesh, which is shifted off Γ, lacks the crystal's symmetry. For 107 bulk crystals with that warning, the HSE06 gaps were within 0.1 eV of VASP's. Its effect on the slabs is untested. ", "warnings": ["MgGeAs₂'s bare levels, and so the dipole, are those of its partly filled plane, and may be far from a real surface's. So may the line-up, where the crystals hardly bond.", "Alone, the slab of MgGeAs₂ has rearranged, moving an atom of Ge by 1.5 Å. Its bare levels are that slab's, and the work is measured against it."]}, "run_times": ["structure search with the learned potential PET-MAD and D3 (176 atoms): 642 s on 16 vCPUs (AMD EPYC).", "r²SCAN+rVV10 potentials and edges of a bulk crystal in our DFT code, 2 runs (8 atoms): 6 to 13 s each on 16 vCPUs (AMD EPYC).", "HSE06 band edges of a bulk crystal in our DFT code, 2 runs (8 atoms): 9 to 21 s each on 16 vCPUs (AMD EPYC, Intel Xeon).", "r²SCAN+rVV10 relaxation of a slab in our DFT code, 5 runs (64 to 176 atoms): 99 to 1,023 s each on 16 vCPUs (AMD EPYC).", "r²SCAN+rVV10 single point of a slab in our DFT code, 5 runs (64 to 176 atoms): 41 to 285 s each on 16 vCPUs (AMD EPYC)."]}